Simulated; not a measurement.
{"material": "Fd-3m LaMg₂(100) on F-43m InP(110)", "family": "metals on semiconductors and insulators", "design": {"substrate": "InP", "film": "LaMg2", "fit": 1}, "method": "One abrupt interface between two stoichiometric slabs in vacuum, at 0 K, with the film strained to the substrate. Indices are on the axes of each space group's standard setting. Each crystal was relaxed beforehand in r²SCAN+rVV10 in VASP. The learned potential PET-MAD ranked its faces and endings, and with D3 chose the arrangement, and but for magnetic metals and some other magnets set the film's thinning and inner displacements and each slab's far face, which DFT holds as they are. r²SCAN+rVV10 in our DFT code (PAW, 480 eV, dipole correction) relaxed up to 6 Å on each side of the interface, and the same atoms of each slab alone, for up to three pairs of endings. The values are those of the pair with the highest work of separation less the cost of its two cuts, which is the potential's less what the bare slabs gain in DFT. Band edges are those of the unstrained bulk crystals in HSE06, plus any spin–orbit shift from r²SCAN in VASP, lined up by the atoms' potentials in each slab's middle, and followed to the interface along any field there.", "check_against_measurements": {"summary": "The barriers were compared with published measurements on 249 pairs, whatever face was measured and with a pair's two barriers related by its measured gap, and were 0.45 eV off for electrons and 0.53 for holes (root mean square), with the largest misses on wide gaps. Their differences between two substrates under one metal beat predicting none, though for electrons only narrowly without the gaps of over 5 eV, but those between two metals on one substrate didn't: they were 0.44 eV off against 0.38, though 70% of those measured at 0.2 eV or more had the right sign. The works were compared with those of 62 pairs, mostly from liquid drops on ceramics or glass and then raised by 28% (the median by which the solid metals' calculated surface energies exceed their liquids' measured surface tensions), and were 0.76 J/m² too high on average, most of all on nitrides, SiC and diamond, and their differences were worse than predicting none (1.04 against 0.54 J/m²). The dipole is unchecked. Where two metals' barriers were calculated to differ by 0.65 eV or more, the measured difference was typically a third of that, so a ranking of metals is the calculation's, and may not hold in real contacts. The 25 electron barriers that were calculated at 0.6 eV or less, with 1.5 eV or more for holes, were 0.5 eV too low on average. About a fifth of the library was added after this comparison: most of its magnets, ordered alloys and semimetals, every crystal of over 24 atoms, and those with Pr, Nd or a noble gas. Eleven electron barriers with those metals, seven of them Cr's, were then 0.77 eV off, or 0.43 without Cr on BN, which was 2.2 eV too low. Three more were stopped unfinished.", "properties": {"electron barrier": {"bar": "missed, with an error in a change of substrate of 0.63 eV, against a bar of 0.40 and 1.31 for predicting no change", "least_change_taken_as_resolved": "0.65 eV"}, "hole barrier": {"bar": "missed, with an error in a change of substrate of 0.80 eV, against a bar of 0.40 and 1.71 for predicting no change", "least_change_taken_as_resolved": "0.8 eV"}}, "failed": {"a barrier's change between two metals on one substrate": "an error of 0.44 eV, against a bar of 0.40 and 0.38 for predicting no change", "work of separation": "an error in a change of 1.04 J/m², against a bar of 0.45 and 0.54 for predicting no change"}}, "known_limit": "Against measurements of liquid metals on crystals with a gap, this method's works of separation did worse than predicting no change. They are those of ideal, clean faces, and can be many times the measured ones, above all on diamond, SiC and nitrides. Our DFT code often warns that a k-mesh, which is shifted off Γ, lacks the crystal's symmetry. For 107 bulk crystals with that warning, the HSE06 gaps were within 0.1 eV of VASP's. Its effect on the slabs is untested.", "warnings": ["Nothing tests how far the two crystals would react in time, or whether this interface could be grown. Other faces, endings or oxygen contents can give very different values."], "caution": "Some of these results are doubtful; see the notes after them.", "substrate": {"formula": "InP", "space_group": "F-43m", "lattice_lengths_A": [5.886, 5.886, 5.886], "face": "(110)", "cells_in_the_ending": 1, "outer_planes_before_relaxing": "InP, InP at 2.1 Å", "on_the_relaxed_bare_face": "each element's outermost atom lies at a depth of 0.0 Å for P and 0.7 Å for In", "hse06_gap_eV": 1.38, "r2scan_rvv10_gap_without_spin_orbit_coupling_eV": 1.06, "spin_orbit_coupling_included": true, "bare_ionisation_energy_eV": 5.61, "bare_electron_affinity_eV": 4.23}, "film": {"formula": "LaMg2", "space_group": "Fd-3m", "lattice_lengths_A": [8.759, 8.759, 8.759], "face": "(100)", "cells_in_the_ending": 1, "outer_planes_before_relaxing": "La, Mg₂ at 1.1 Å, La at 2.2 Å", "on_the_relaxed_bare_face": "each element's outermost atom lies at a depth of 0.0 Å for La and 0.8 Å for Mg", "note": "The lattice lengths are the unstrained crystal's, and the bare levels the strained film's.", "bare_work_function_eV": 2.84}, "fit": "2 cells of LaMg₂(100) on 3 of InP(110), with [011] along [001], in 73.5 Å² and 102 atoms; the film is strained by +0.8% and −5.0% in the plane and +1.2% along its normal", "values": {"electron_barrier_eV": 0.15, "hole_barrier_eV": 1.23, "work_of_separation_J_per_m2": 2.38, "shortest_distance_across_A": 2.58, "interface_dipole_eV": -1.54}, "standard_errors": {"electron_barrier_eV": 0.2, "hole_barrier_eV": 0.2, "interface_dipole_eV": 0.2}, "definitions": {"electron_barrier_eV": "The substrate's conduction edge less the Fermi level.", "hole_barrier_eV": "The Fermi level less the substrate's valence edge.", "work_of_separation_J_per_m2": "The energy to part the interface into two relaxed slabs, with the film still strained.", "shortest_distance_across_A": "The shortest distance between an atom of the substrate and one of the film.", "interface_dipole_eV": "How far joining raises the film's levels against the substrate's, from where a common vacuum level puts them.", "standard_errors": "Rough allowances for tied endings, a field in a slab, charge in r²SCAN's bands or a semimetal's gap on the k-mesh. They aren't statistical, and leave out the method's own error."}, "search": ["the learned potential PET-MAD, with D3's dispersion, relaxed 32 placings of 3 pairs of endings, and has a work of separation of 2.41 J/m² for this one", "InP ends, before relaxing and in one cell of its face, in InP, InP at 2.1 Å", "LaMg₂ ends, before relaxing and in one cell of its face, in La, Mg₂ at 1.1 Å, La at 2.2 Å"], "other_endings": ["in the same DFT with LaMg₂ ending in Mg₂, La at 1.1 Å, Mg₂ at 2.2 Å, which ranks 0.61 J/m² behind: electron barrier 0.40 eV, hole barrier 0.98 eV, dipole −1.09 eV and work of separation 1.77 J/m², with a bare work function of 3.55 eV for LaMg₂ and Mg–P nearest across (its joined cell's furthest atom, of In, moved 0.35 Å)", "in the same DFT with LaMg₂ ending in Mg, La at 1.1 Å, Mg₂ at 2.2 Å (the cut goes through a plane of Mg₂, and leaves it partly filled, with Mg), which ranks 0.64 J/m² behind: electron barrier 0.32 eV, hole barrier 1.06 eV, dipole −1.36 eV and work of separation 1.80 J/m², with a bare work function of 3.19 eV for LaMg₂ and Mg–P nearest across (its joined cell's furthest atom, of Mg, moved 1.38 Å; less sure, for a rearranged joined cell)"], "bonding": "shortest distance across 2.58 Å (Mg–P, the film's atom first); contacts within 1.17 times their covalent radii and 0.7 Å of both atoms' shortest: Mg–P 8.2 per nm² at 2.58–2.71 Å, La–P 12.2 per nm² at 2.77–3.30 Å, Mg–In 8.2 per nm² at 2.87–3.25 Å, La–In 10.9 per nm² at 3.19–3.60 Å", "structure": {"cell_A": [[0.0, 5.886, 0.0], [-12.486, 0.0, 0.0], [0.0, 0.0, 48.0]], "symbols": "In P In P In P In P In P In P In P In P In P In P In P In P In P In P In P In P In P In P In P In P In P In P In P In P In P In P In P In P In P In P In P In P In P Mg Mg La Mg Mg La Mg Mg La Mg Mg La Mg Mg La Mg Mg La Mg Mg La Mg Mg La Mg Mg La Mg Mg La Mg Mg La Mg Mg La", "substrate_atoms": 66, "positions_from_the_learned_potential_A": [[-8.33, 5.47, 7.66], [-6.24, 4.23, 7.0], [-6.24, 2.93, 9.22], [-8.32, 1.47, 9.32], [-8.32, 5.87, 11.42], [-6.24, 4.38, 11.36], [-6.24, 2.94, 13.46], [-8.32, 1.47, 13.46], [-8.32, 0.0, 15.54], [-6.24, 4.41, 15.54], [-6.24, 2.94, 17.63], [-8.32, 1.47, 17.63], [-8.32, 0.0, 19.71], [-6.24, 4.41, 19.71], [-6.24, 2.94, 21.79], [-8.32, 1.47, 21.79], [-8.33, 5.81, 23.79], [-6.21, 4.42, 23.84], [-6.33, 3.0, 25.96], [-8.34, 1.29, 25.93], [-7.73, 5.05, 27.48], [-5.32, 2.88, 29.06], [-4.16, 5.47, 7.66], [-2.08, 4.23, 7.0], [-2.08, 2.93, 9.22], [-4.16, 1.47, 9.32], [-4.16, 5.87, 11.42], [-2.08, 4.38, 11.36], [-2.08, 2.94, 13.46], [-4.16, 1.47, 13.46], [-4.16, 0.0, 15.54], [-2.08, 4.41, 15.54], [-2.08, 2.94, 17.63], [-4.16, 1.47, 17.63], [-4.16, 0.0, 19.71], [-2.08, 4.41, 19.71], [-2.08, 2.94, 21.79], [-4.16, 1.47, 21.79], [-4.19, 0.1, 23.92], [-2.09, 4.52, 23.78], [-2.09, 3.21, 25.86], [-4.15, 1.56, 26.05], [-5.13, 0.39, 28.22], [-2.03, 4.56, 28.05], [-0.0, 5.47, 7.66], [-10.41, 4.23, 7.0], [-10.4, 2.93, 9.22], [-12.48, 1.47, 9.32], [-12.48, 5.87, 11.42], [-10.4, 4.38, 11.36], [-10.41, 2.94, 13.46], [0.0, 1.47, 13.46], [0.0, 0.0, 15.54], [-10.41, 4.41, 15.54], [-10.41, 2.94, 17.63], [0.0, 1.47, 17.63], [0.0, 0.0, 19.71], [-10.41, 4.41, 19.71], [-10.41, 2.94, 21.79], [0.0, 1.47, 21.79], [-12.46, 0.03, 23.89], [-10.42, 4.37, 23.96], [-10.46, 2.88, 26.05], [-0.1, 1.4, 26.03], [-11.35, 0.45, 28.18], [-10.98, 3.13, 28.63], [-8.16, 0.38, 41.0], [-8.15, 3.31, 40.99], [-5.03, 1.84, 40.03], [-6.58, 4.79, 38.91], [-3.5, 4.79, 38.9], [-8.16, 1.84, 37.81], [-5.03, 3.32, 36.72], [-5.03, 0.37, 36.72], [-8.15, 4.79, 35.69], [-3.47, 1.84, 34.53], [-6.59, 1.84, 34.52], [-5.0, 4.85, 33.41], [-8.19, 0.35, 32.34], [-8.22, 3.31, 32.38], [-5.01, 1.56, 31.49], [-6.6, 4.74, 30.28], [-3.59, 4.54, 30.06], [-8.17, 2.06, 28.76], [-1.91, 0.38, 41.0], [-1.91, 3.31, 40.99], [-11.27, 1.84, 40.03], [-0.33, 4.79, 38.91], [-9.74, 4.79, 38.9], [-1.92, 1.84, 37.81], [-11.28, 3.32, 36.72], [-11.28, 0.37, 36.72], [-1.91, 4.79, 35.69], [-9.72, 1.84, 34.53], [-0.35, 1.84, 34.52], [-11.3, 4.79, 33.4], [-1.88, 0.27, 32.24], [-1.88, 3.23, 32.28], [-11.28, 1.77, 31.2], [-0.31, 4.59, 29.96], [-9.65, 4.86, 30.05], [-2.08, 1.58, 28.6]], "relaxed_positions_A": [[-8.33, 5.47, 7.66], [-6.24, 4.23, 7.0], [-6.24, 2.93, 9.22], [-8.32, 1.47, 9.32], [-8.32, 5.87, 11.42], [-6.24, 4.38, 11.36], [-6.24, 2.94, 13.46], [-8.32, 1.47, 13.46], [-8.32, 0.0, 15.54], [-6.24, 4.41, 15.54], [-6.24, 2.94, 17.63], [-8.32, 1.47, 17.63], [-8.32, 0.0, 19.71], [-6.24, 4.41, 19.71], [-6.24, 2.94, 21.79], [-8.32, 1.47, 21.79], [-8.33, 5.83, 23.82], [-6.21, 4.42, 23.84], [-6.3, 3.03, 26.0], [-8.33, 1.31, 25.96], [-7.76, 5.03, 27.49], [-5.31, 2.87, 29.05], [-4.16, 5.47, 7.66], [-2.08, 4.23, 7.0], [-2.08, 2.93, 9.22], [-4.16, 1.47, 9.32], [-4.16, 5.87, 11.42], [-2.08, 4.38, 11.36], [-2.08, 2.94, 13.46], [-4.16, 1.47, 13.46], [-4.16, 0.0, 15.54], [-2.08, 4.41, 15.54], [-2.08, 2.94, 17.63], [-4.16, 1.47, 17.63], [-4.16, 0.0, 19.71], [-2.08, 4.41, 19.71], [-2.08, 2.94, 21.79], [-4.16, 1.47, 21.79], [-4.19, 0.1, 23.94], [-2.1, 4.52, 23.76], [-2.08, 3.21, 25.86], [-4.15, 1.56, 26.05], [-5.1, 0.27, 28.18], [-2.04, 4.59, 28.04], [-0.0, 5.47, 7.66], [-10.41, 4.23, 7.0], [-10.4, 2.93, 9.22], [-12.48, 1.47, 9.32], [-12.48, 5.87, 11.42], [-10.4, 4.38, 11.36], [-10.41, 2.94, 13.46], [0.0, 1.47, 13.46], [0.0, 0.0, 15.54], [-10.41, 4.41, 15.54], [-10.41, 2.94, 17.63], [0.0, 1.47, 17.63], [0.0, 0.0, 19.71], [-10.41, 4.41, 19.71], [-10.41, 2.94, 21.79], [0.0, 1.47, 21.79], [-12.46, 0.03, 23.9], [-10.42, 4.38, 23.94], [-10.46, 2.87, 26.04], [-0.09, 1.4, 26.04], [-11.38, 0.4, 28.21], [-11.02, 3.25, 28.62], [-8.15, 0.33, 41.14], [-8.15, 3.26, 41.14], [-5.02, 1.79, 40.17], [-6.57, 4.73, 39.05], [-3.49, 4.73, 39.05], [-8.15, 1.79, 37.96], [-5.03, 3.26, 36.86], [-5.03, 0.32, 36.86], [-8.15, 4.74, 35.83], [-3.47, 1.79, 34.68], [-6.59, 1.79, 34.66], [-4.99, 4.75, 33.54], [-8.19, 0.35, 32.42], [-8.19, 3.28, 32.47], [-4.99, 1.59, 31.48], [-6.58, 4.71, 30.33], [-3.57, 4.52, 30.12], [-8.17, 2.05, 28.77], [-1.91, 0.33, 41.14], [-1.9, 3.26, 41.14], [-11.27, 1.79, 40.17], [-0.33, 4.73, 39.05], [-9.73, 4.73, 39.05], [-1.91, 1.79, 37.96], [-11.27, 3.26, 36.86], [-11.27, 0.32, 36.86], [-1.9, 4.74, 35.83], [-9.71, 1.79, 34.68], [-0.34, 1.79, 34.66], [-11.28, 4.72, 33.53], [-1.86, 0.27, 32.34], [-1.89, 3.21, 32.39], [-11.27, 1.85, 31.15], [-0.37, 4.63, 30.03], [-9.65, 4.87, 30.13], [-2.08, 1.62, 28.62]], "largest_force_eV_per_A": 0.023}, "notes_on_the_results": {"warnings": ["The Fermi level has reached r²SCAN's own conduction band, whose carriers hold it back, so the barriers are less sure. The edges are read just behind the relaxed atoms.", "The joined cell has rearranged, moving an atom of P in InP by 2.1 Å, and another search could end elsewhere.", "The crystals have begun to react or mix, and the values include that. These atoms have lost at least half of their shortest bonds to their own crystal, and are bonded to the other: 1 In of InP (from P to Mg) and 1 P of InP (from In to Mg)."]}, "run_times": ["structure search with the learned potential PET-MAD and D3 (102 atoms): 191 s on 16 vCPUs (Intel Xeon).", "r²SCAN+rVV10 potentials and edges of a bulk crystal in our DFT code (2 atoms): 13 s on 16 vCPUs (Intel Xeon).", "HSE06 band edges of a bulk crystal in our DFT code (2 atoms): 19 s on 16 vCPUs (Intel Xeon).", "r²SCAN+rVV10 relaxation of a slab in our DFT code, 7 runs (36 to 102 atoms): 55 to 575 s each on 16 vCPUs (AMD EPYC, Intel Xeon).", "r²SCAN+rVV10 single point of a slab in our DFT code, 7 runs (36 to 102 atoms): 33 to 626 s each on 16 vCPUs (AMD EPYC, Intel Xeon)."]}